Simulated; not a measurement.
{"series": "Ordered monolayers: R = 1H,1H,2H,2H-perfluorodecyl; bare tetragonal SrTiO₃(001), SrO-ended; 1.65 molecules per nm²", "what_changes": "the head", "about": "These values are gathered from the members' own records, and the series may have further members that aren't given here. A pair of members is compared in the methods that have both. The methods disagree on it if two put it in opposite orders, each by more than any stated margin, and it's otherwise too close to tell if one is within that margin. Signs are counted likewise. A percentage is null where the mean size is within the margin. Agreement between methods doesn't show that they're right.", "quantities": [{"quantity": "the energy of the equation, per molecule, in eV", "methods_and_checks": ["Plane-wave PAW DFT in VASP 6.6.1, at 0 K with no vibrations. rev-vdW-DF2 relaxed the structures, and r²SCAN+rVV10, optB88-vdW and BEEF-vdW are single points on those. This slab is thin: with four more planes, one layer's change of work function grew by 0.29 eV (12%), and the energy moved by at most 0.05 eV (4%). These calculations missed our marks against measured monolayers, as their changes of work function are off by 69 to 87%, mostly too negative, and their energies are unchecked. A second, harder search of 55 random layers found a packing over 0.1 eV lower for 3 of them, by up to 0.3 eV (16%). It moved their changes of work function, which depend strongly on the packing, by about 0.14 eV (12%) on average, and by up to 1.6 eV."], "members": [{"member": "R–COOH → RCOO* + H*", "rev-vdW-DF2": -3.13, "r²SCAN+rVV10": -3.53, "optB88-vdW": -3.78, "BEEF-vdW": -3.16}, {"member": "R–NH₂ → RNH₂*", "rev-vdW-DF2": -1.44, "r²SCAN+rVV10": -1.66, "optB88-vdW": -1.95, "BEEF-vdW": -1.38}, {"member": "R–OH → RO* + H*", "rev-vdW-DF2": -2.25, "r²SCAN+rVV10": -2.57, "optB88-vdW": -2.81, "BEEF-vdW": -2.24}, {"member": "R–PO(OH)₂ → RPO₃H* + H*", "note": "Protons moved as it relaxed. In each cell the molecules have given 2 to the face, where by the equation they give 1. The values are of the relaxed structure.", "rev-vdW-DF2": -3.95, "r²SCAN+rVV10": -4.46, "optB88-vdW": -4.68, "BEEF-vdW": -3.85}, {"member": "R–SH → RS* + H*", "rev-vdW-DF2": -2.27, "r²SCAN+rVV10": -2.64, "optB88-vdW": -2.82, "BEEF-vdW": -2.24}], "agreement": {"margin": 0.1, "all methods": {"on_each_member's_sign": {"agree": 5, "disagree": 0}, "on_each_pair's_order": {"agree": 9, "disagree": 0, "too_close_to_tell": 1}}, "r²SCAN+rVV10 against rev-vdW-DF2": {"on_each_member's_sign": {"agree": 5, "disagree": 0}, "on_each_pair's_order": {"agree": 9, "disagree": 0, "too_close_to_tell": 1}, "mean_difference": -0.364, "mean_absolute_difference_as_percent_of_the_mean_size": 14.0, "mean_absolute_difference_in_changes_between_members_as_percent_of_their_mean_size": 11.2}, "optB88-vdW against rev-vdW-DF2": {"on_each_member's_sign": {"agree": 5, "disagree": 0}, "on_each_pair's_order": {"agree": 9, "disagree": 0, "too_close_to_tell": 1}, "mean_difference": -0.6, "mean_absolute_difference_as_percent_of_the_mean_size": 23.0, "mean_absolute_difference_in_changes_between_members_as_percent_of_their_mean_size": 9.2}, "BEEF-vdW against rev-vdW-DF2": {"on_each_member's_sign": {"agree": 5, "disagree": 0}, "on_each_pair's_order": {"agree": 9, "disagree": 0, "too_close_to_tell": 1}, "mean_difference": 0.034, "mean_absolute_difference_as_percent_of_the_mean_size": 1.8, "mean_absolute_difference_in_changes_between_members_as_percent_of_their_mean_size": 5.3}}}, {"quantity": "the change of work function, in eV", "methods_and_checks": ["Plane-wave PAW DFT in VASP 6.6.1, at 0 K with no vibrations. rev-vdW-DF2 relaxed the structures, and r²SCAN+rVV10, optB88-vdW and BEEF-vdW are single points on those. This slab is thin: with four more planes, one layer's change of work function grew by 0.29 eV (12%), and the energy moved by at most 0.05 eV (4%). These calculations missed our marks against measured monolayers, as their changes of work function are off by 69 to 87%, mostly too negative, and their energies are unchecked. A second, harder search of 55 random layers found a packing over 0.1 eV lower for 3 of them, by up to 0.3 eV (16%). It moved their changes of work function, which depend strongly on the packing, by about 0.14 eV (12%) on average, and by up to 1.6 eV."], "members": [{"member": "R–COOH → RCOO* + H*", "rev-vdW-DF2": 1.24, "r²SCAN+rVV10": 1.36, "optB88-vdW": 1.25, "BEEF-vdW": 1.26}, {"member": "R–NH₂ → RNH₂*", "rev-vdW-DF2": 0.1, "r²SCAN+rVV10": 0.15, "optB88-vdW": 0.1, "BEEF-vdW": 0.08}, {"member": "R–OH → RO* + H*", "rev-vdW-DF2": 0.38, "r²SCAN+rVV10": 0.49, "optB88-vdW": 0.39, "BEEF-vdW": 0.42}, {"member": "R–PO(OH)₂ → RPO₃H* + H*", "note": "Protons moved as it relaxed. In each cell the molecules have given 2 to the face, where by the equation they give 1. The values are of the relaxed structure.", "rev-vdW-DF2": 2.16, "r²SCAN+rVV10": 2.35, "optB88-vdW": 2.18, "BEEF-vdW": 2.24}, {"member": "R–SH → RS* + H*", "rev-vdW-DF2": 0.94, "r²SCAN+rVV10": 1.05, "optB88-vdW": 0.95, "BEEF-vdW": 0.98}], "agreement": {"margin": 0.3, "all methods": {"on_each_member's_sign": {"agree": 4, "disagree": 0, "too_close_to_tell": 1}, "on_each_pair's_order": {"agree": 8, "disagree": 0, "too_close_to_tell": 2}}, "r²SCAN+rVV10 against rev-vdW-DF2": {"on_each_member's_sign": {"agree": 4, "disagree": 0, "too_close_to_tell": 1}, "on_each_pair's_order": {"agree": 8, "disagree": 0, "too_close_to_tell": 2}, "mean_difference": 0.116, "mean_absolute_difference_as_percent_of_the_mean_size": 12.0, "mean_absolute_difference_in_changes_between_members_as_percent_of_their_mean_size": 5.8}, "optB88-vdW against rev-vdW-DF2": {"on_each_member's_sign": {"agree": 4, "disagree": 0, "too_close_to_tell": 1}, "on_each_pair's_order": {"agree": 8, "disagree": 0, "too_close_to_tell": 2}, "mean_difference": 0.01, "mean_absolute_difference_as_percent_of_the_mean_size": 1.0, "mean_absolute_difference_in_changes_between_members_as_percent_of_their_mean_size": 0.8}, "BEEF-vdW against rev-vdW-DF2": {"on_each_member's_sign": {"agree": 4, "disagree": 0, "too_close_to_tell": 1}, "on_each_pair's_order": {"agree": 8, "disagree": 0, "too_close_to_tell": 2}, "mean_difference": 0.032, "mean_absolute_difference_as_percent_of_the_mean_size": 4.1, "mean_absolute_difference_in_changes_between_members_as_percent_of_their_mean_size": 4.4}}}]}